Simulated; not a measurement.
{"property": "segregation of a dopant, solute or vacancy to a planar fault", "host": "Zr", "host_structure": "hcp", "fault": "I2 stacking fault on (0 0 0 1)", "guest": "interstitial He", "series": ["Interstitials at the I2 stacking fault on (0 0 0 1) in hcp Zr"], "definition": "A segregation energy is that of the cell with the guest at a site, less that with it at the reference, 11.6 Å from the fault's middle. A negative one means that the fault binds the guest.", "method": "r²SCAN, with plane waves and PAW, in a fixed periodic cell of 120 sites, in which the faults lie 26 Å apart and the guest 11.2 Å from its images. The learned potential PET-MAD, which knows no charge, relaxed 10 starts, in the empty spheres near the fault and far from it. r²SCAN relaxed every atom from 6 starts, among them the potential's lowest forms, keeping each start's symmetry. The plane waves faded out smoothly about a cutoff of 300 eV, with Gaussian smearing of 0.2 eV, and energies are taken to zero width. It was relaxed on 3×3×1 k-points, and its energy is on 6×6×2. The DFT code's search for lower electronic states ran on each final structure, on the coarser mesh, and included magnetic ones. PBEsol and RPBE repeated the main sites as single points on r²SCAN's structures, at 300 and 300 eV. The structures were scaled by 0.986 for PBEsol and 1.007 for RPBE, which brings the pure host to that functional's own volume. There is no spin–orbit coupling, and no vibration or temperature. Neighbours are listed out to 3.89 Å, or to 1.22 times the nearest one's distance if that is more.", "known_errors": "These segregation energies haven't been checked against measurements. Wider or longer cells, or denser k-meshes, moved the energies of ten substitutional solutes in nonmagnetic elemental metals by 0.005 eV (5%) on average, and at most by 0.02. Larger cells weren't tried in compounds. A search with three times the starts and no symmetry changed one of 13 cases drawn at random, none of them an interstitial, by over 0.01 eV. That was Ni in TiN, by 0.06, which can leave its site in several directions. A metal's expansion is an estimate, corrected by the finer mesh's stress and a guessed stiffness, and can differ by 0.05 Å from its relaxed structure's.", "segregation_energy_on_the_lowest_site_found_in_the_fault's_own_layers_eV": {"r2SCAN": -0.335, "PBEsol": -0.2, "RPBE": -0.258}, "agreement": "The methods agree on the sign. They span 0.135, or 51% of their mean size.", "sites": [{"height_ang": -0.65, "segregation_energy_eV": {"r2SCAN": -0.335, "PBEsol": -0.2, "RPBE": -0.258}, "r2SCAN": {"neighbours_ang": "3 Zr at 2.188, 1 Zr at 2.195, 3 Zr at 3.742, 2 Zr at 3.772, 2 Zr at 3.782, 3 Zr at 3.790, 2 Zr at 3.799", "segregation_on_the_coarser_mesh_eV": -0.339}}, {"height_ang": -1.91, "segregation_energy_eV": {"r2SCAN": -0.264}, "r2SCAN": {"neighbours_ang": "4 Zr at 2.181, 1 Zr at 3.719, 2 Zr at 3.727, 3 Zr at 3.787, 6 Zr at 3.800", "segregation_on_the_coarser_mesh_eV": -0.264}}, {"height_ang": -4.67, "segregation_energy_eV": {"r2SCAN": 0.12}, "r2SCAN": {"neighbours_ang": "1 Zr at 2.027, 3 Zr at 2.240, 1 Zr at 3.313, 4 Zr at 3.727, 2 Zr at 3.730, 3 Zr at 3.753", "segregation_on_the_coarser_mesh_eV": 0.129}}, {"height_ang": 11.61, "role": "the reference", "stands_at_eV": 0.0, "r2SCAN": {"neighbours_ang": "3 Zr at 2.031, 3 Zr at 3.237, 3 Zr at 3.244, 3 Zr at 3.736"}}, {"height_ang": -12.42, "segregation_energy_eV": {"r2SCAN": 0.284}, "r2SCAN": {"neighbours_ang": "1 Zr at 2.025, 3 Zr at 2.215, 1 Zr at 3.350, 6 Zr at 3.705, 3 Zr at 3.802", "segregation_on_the_coarser_mesh_eV": 0.311}}], "relaxation_volume_at_the_reference_from_the_cell's_pressure_r2SCAN_ang3": 7.5, "clean_fault_r2SCAN": {"energy_mJ_per_m2": 286, "expansion_along_the_normal_ang": 0.04, "volume_for_each_site_ang3": 23.54}, "perfect_crystal_r2SCAN": {"space_group": "P6_3/mmc (194)", "unstrained_cell_to_which_the_indices_refer": {"a_ang": 3.245, "b_ang": 3.245, "c_ang": 5.155, "alpha": 90.0, "beta": 90.0, "gamma": 120.0}, "bulk_modulus_at_fixed_shape_and_sites_GPa": 95}, "structures_r2SCAN": {"about": "The atoms are those nearest the guest, in Å from it, with z along the fault's normal.", "cell_ang": [[9.734, -5.62, 0.0], [0.0, 11.24, 0.0], [-1.622, -0.937, 25.819]], "at_a_height_of_-0.65_ang": ["He 0.000 0.000 0.000", "Zr -0.004 2.065 -0.720", "Zr 1.786 -1.036 -0.720", "Zr -1.792 -1.035 -0.720", "Zr 0.013 0.007 2.195", "Zr 1.623 0.937 -3.238", "Zr -0.003 -1.876 -3.239", "Zr -1.626 0.936 -3.239", "Zr -1.613 -2.804 1.941", "Zr -3.234 0.005 1.941", "Zr 1.634 -2.804 1.941", "Zr -1.611 2.818 1.941", "Zr 1.630 2.816 1.942", "Zr 3.254 0.004 1.942", "Zr 3.236 1.868 -0.651", "Zr -0.003 -3.743 -0.652", "Zr -3.243 1.869 -0.652", "Zr 0.010 -1.918 4.569", "Zr -1.656 0.968 4.569", "Zr 1.676 0.967 4.570", "Zr 3.277 -1.896 -3.258", "Zr -0.003 3.786 -3.258", "Zr -3.280 -1.894 -3.259", "Zr 4.893 -0.963 -0.649", "Zr 1.612 4.719 -0.649", "Zr -1.619 4.721 -0.648", "Zr 3.279 -3.762 -0.648", "Zr -3.214 -1.856 4.533", "Zr 3.235 -1.856 4.532", "Zr 0.010 3.729 4.532"], "at_the_reference": ["He 0.000 0.000 0.000", "Zr 0.001 -2.031 0.008", "Zr -1.759 1.016 0.008", "Zr 1.760 1.016 0.009", "Zr -1.636 -0.945 -2.627", "Zr 1.641 -0.945 -2.626", "Zr 0.002 1.893 -2.626", "Zr -1.637 -0.945 2.636", "Zr 0.001 1.891 2.636", "Zr 1.638 -0.945 2.636", "Zr -3.235 -1.868 0.007", "Zr 3.236 -1.868 0.007", "Zr 0.000 3.736 0.007", "Zr 0.002 -3.770 -2.590", "Zr -3.264 1.887 -2.590", "Zr 3.268 1.887 -2.590", "Zr 0.001 -3.771 2.603", "Zr -3.266 1.886 2.603", "Zr 3.266 1.886 2.603", "Zr 1.616 -4.709 0.007", "Zr -3.270 3.754 0.007", "Zr 0.003 -1.872 -5.159", "Zr -1.620 0.939 -5.159", "Zr 1.626 0.939 -5.159", "Zr 1.621 0.936 5.176", "Zr -0.002 -1.874 5.176", "Zr -1.624 0.935 5.176", "Zr 3.243 -3.744 -2.578", "Zr -1.621 4.680 -2.578", "Zr 4.866 -0.932 -2.578"]}, "run_times": ["r²SCAN relaxation of the perfect crystal, in the DFT code (2 atoms): 15 s on 8 vCPUs (AMD EPYC).", "r²SCAN relaxation of a fault, with single points of it and of the perfect crystal, in the DFT code (10 atoms): 122 s on 16 vCPUs (AMD EPYC).", "a search of a guest's sites and forms on the learned potential PET-MAD (120 atoms): 37 s on 16 vCPUs (AMD EPYC).", "r²SCAN runs of the wide cell without a guest, in the DFT code, 2 runs (120 atoms): 107 to 317 s each on 16 vCPUs (AMD EPYC 9755).", "r²SCAN relaxation and single point of a guest at one site, in the DFT code, 6 runs (121 atoms): 877 to 2,285 s each on 16 vCPUs (AMD EPYC 9755, Intel Xeon, Intel Xeon 6975P-C).", "PBEsol search for the perfect crystal's volume, in the DFT code (2 atoms): 27 s on 8 vCPUs (Intel Xeon).", "PBEsol single points on r²SCAN's structures, in the DFT code, 2 runs (121 atoms): 551 to 658 s each on 16 vCPUs (AMD EPYC 9755).", "RPBE search for the perfect crystal's volume, in the DFT code (2 atoms): 25 s on 8 vCPUs (Intel Xeon).", "RPBE single points on r²SCAN's structures, in the DFT code, 2 runs (121 atoms): 602 to 1,189 s each on 16 vCPUs (AMD EPYC 9755, Intel Xeon)."]}